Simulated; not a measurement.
{"series": "Wet etching by H₃O⁺ (hydrolysis), with 3 further water molecules: Si(SiH₃)–SiH₃, with H or F on the centre", "what_changes": "the number of F groups on the centre", "about": "These values are gathered from the members' own records, and the series may have further members that aren't given here. A pair of members is compared in the methods that have both. The methods disagree on it if two put it in opposite orders, each by more than any stated margin, and it's otherwise too close to tell if one is within that margin. Signs are counted likewise. A percentage is null where the mean size is within the margin. Agreement between methods doesn't show that they're right.", "quantities": [{"quantity": "the free-energy barrier at 25 °C, in kJ/mol, as the largest rise from the separate reactants, their complex or an intermediate", "methods_and_checks": ["Each cluster is a free molecule, whose name gives the bond that breaks after a dash, or as atoms 1 and 2 of its SMILES, and one step's rate isn't a film's etch rate. The functionals' values are def2-TZVPD single points by PySCF 2.15.1, in SMD water unless another continuum is named, on B3LYP-D4's structures, which a learned potential proposed, and with B3LYP-D4's vibrations. Any CCSD(T) is Psi4 1.11's DLPNO, with MP2's correction to the basis limit and ωB97M-V's solvation. The separate reactants are the cluster alone, and the etchant with its waters, each at 1 mol/L but for water, which is pure. Every method's barrier is along the path whose top is the lowest found by ωB97M-V, though it may start from a minimum beside that path, and every method's highest free energy is on that same path, which needn't be the lowest by the other methods. These calculations missed their check against measurements. ωB97M-V's barriers are 13 kJ/mol (17%) off on average for molecules in water, and order 49 of 53 clearly different pairs rightly, but its differences are about as far off as the measured ones are large. Against films' etch rates it's 27 kJ/mol (30%) off for Si, Ge and their compounds, and 44 (54%) too low for metals' oxides. It orders only 24 of 35 clear pairs of films rightly, and wrongly makes nitride faster than silica in dilute HF, and Ge slower than Si in H₂O₂.", "H₃O⁺ has to stay beside the bond, and one of its own few waters attacks, so its barrier is probably higher than in a bath. ", "Water's own path also runs in such a bath, so a barrier above water's doesn't mean that this etchant slows the step."], "members": [{"member": "SiH₂(SiH₃)–SiH₃", "note": "Direct.", "PBE0-D3(BJ)": 174.5, "r²SCAN-D4": 168.4, "LC-ωPBE-D3(BJ)": 185.8, "CCSD(T)": 193.4, "ωB97M-V in C-PCM": 185.3}, {"member": "SiH(SiH₃)F–SiH₃", "note": "Associative.", "PBE0-D3(BJ)": 154.0, "r²SCAN-D4": 150.2, "LC-ωPBE-D3(BJ)": 167.7, "CCSD(T)": 174.8, "ωB97M-V in C-PCM": 184.1}, {"member": "Si(SiH₃)F₂–SiH₃", "note": "Direct.", "PBE0-D3(BJ)": 152.2, "r²SCAN-D4": 146.8, "LC-ωPBE-D3(BJ)": 167.6, "CCSD(T)": 165.4, "ωB97M-V in C-PCM": 174.9}]}, {"quantity": "the path's highest free energy above the separate reactants at 25 °C, in kJ/mol", "methods_and_checks": ["Each cluster is a free molecule, whose name gives the bond that breaks after a dash, or as atoms 1 and 2 of its SMILES, and one step's rate isn't a film's etch rate. The functionals' values are def2-TZVPD single points by PySCF 2.15.1, in SMD water unless another continuum is named, on B3LYP-D4's structures, which a learned potential proposed, and with B3LYP-D4's vibrations. Any CCSD(T) is Psi4 1.11's DLPNO, with MP2's correction to the basis limit and ωB97M-V's solvation. The separate reactants are the cluster alone, and the etchant with its waters, each at 1 mol/L but for water, which is pure. Every method's barrier is along the path whose top is the lowest found by ωB97M-V, though it may start from a minimum beside that path, and every method's highest free energy is on that same path, which needn't be the lowest by the other methods. These calculations missed their check against measurements. ωB97M-V's barriers are 13 kJ/mol (17%) off on average for molecules in water, and order 49 of 53 clearly different pairs rightly, but its differences are about as far off as the measured ones are large. Against films' etch rates it's 27 kJ/mol (30%) off for Si, Ge and their compounds, and 44 (54%) too low for metals' oxides. It orders only 24 of 35 clear pairs of films rightly, and wrongly makes nitride faster than silica in dilute HF, and Ge slower than Si in H₂O₂.", "H₃O⁺ has to stay beside the bond, and one of its own few waters attacks, so its barrier is probably higher than in a bath. ", "Water's own path also runs in such a bath, so a barrier above water's doesn't mean that this etchant slows the step."], "members": [{"member": "SiH₂(SiH₃)–SiH₃", "PBE0-D3(BJ)": 174.5, "r²SCAN-D4": 168.4, "LC-ωPBE-D3(BJ)": 185.8, "CCSD(T)": 193.4, "ωB97M-V in C-PCM": 185.3}, {"member": "SiH(SiH₃)F–SiH₃", "PBE0-D3(BJ)": 154.0, "r²SCAN-D4": 150.2, "LC-ωPBE-D3(BJ)": 167.7, "CCSD(T)": 174.8, "ωB97M-V in C-PCM": 184.1}, {"member": "Si(SiH₃)F₂–SiH₃", "PBE0-D3(BJ)": 152.2, "r²SCAN-D4": 146.8, "LC-ωPBE-D3(BJ)": 167.6, "CCSD(T)": 165.4, "ωB97M-V in C-PCM": 174.9}]}]}